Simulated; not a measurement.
{"formula": "RaMg2(AsO4)2", "space_group": "R-3", "property": "band gap", "method": {"name": "HSE06, without phonons or spin–orbit coupling, but for the values that name the coupling", "program": "dft", "known_error": "In our tests on crystals other than halides to which it gave 4 to 6 eV, HSE06 missed 14 measured band gaps by 0.4 eV on average, nearly always too narrow, and 28 edges of absorption by as much, either way."}, "notes": ["The change that spin–orbit coupling makes to the gap is from HSE06 made self-consistent with it.", "The remaining notes are on the crystal's structure and ground state.", "Nearly all the compounds of Ra from which the hull is built are copies of like elements' compounds, so a missing competing phase is likelier than usual."], "values": {"band_gap_eV": 5.68, "gap_type": "direct", "valence_top_at": "Γ", "conduction_bottom_at": "Γ", "least_direct_gap_eV": 5.68, "band_gap_with_spin_orbit_eV": 5.6, "least_direct_gap_with_spin_orbit_eV": 5.6}, "structure": {"cell": {"a": 5.018, "c": 24.172}, "sites": [["Ra", "3a", 0, 0, 0], ["Mg", "6c", 0, 0, 0.1695], ["As", "6c", 0, 0, 0.4288], ["O", "6c", 0, 0, 0.36], ["O", "18f", 0.0064, 0.3495, 0.2154]], "relaxed_in": "r²SCAN", "starting_structure": "a guess, made by putting other elements into another crystal's structure, with its cell estimated from like compounds, by learned potentials and a fit to DFT's volumes"}, "ground_state": {"method": "r²SCAN", "program": "dft", "energy_above_hull_meV_per_atom": 0, "band_gap_eV": 4.51, "band_gap_with_spin_orbit_eV": 4.45, "magnetic_order": "none"}, "run_times": {"this_property": ["HSE06 single point, 2 runs (13 atoms): 6 s (25 k-points) and 11 s (32 k-points) on 16 vCPUs.", "HSE06+SOC single point (13 atoms, 25 k-points): 90 s on 32 vCPUs (Intel Xeon).", "Together these used 53 vCPU-minutes."]}}